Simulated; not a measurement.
{"formula": "Ba2Al2O5", "space_group": "Imma", "property": "elastic stiffness", "method": {"name": "r²SCAN, from the stresses under small strains with the atoms relaxed, at 0 K", "program": "dft", "known_error": "In our tests of r²SCAN on semiconductors and insulators without moments, the bulk modulus was typically 6% from the measured one (167 crystals), and the shear modulus 4%, mostly too high (57)."}, "notes": ["The remaining notes are on the crystal's structure and ground state.", "The gap in r²SCAN is typically 20 to 30% too narrow, by our tests."], "caution": "Some of these results are doubtful; see the notes after them.", "structure": {"cell": {"a": 5.687, "b": 14.811, "c": 5.812}, "sites": [["Ba", "8h", 0, 0.1184, 0.5072], ["Al", "4a", 0, 0, 0], ["Al", "4e", 0, 0.25, 0.0748], ["O", "4c", 0.25, 0.25, 0.25], ["O", "8g", 0.25, 0.0063, 0.25], ["O", "8h", 0, 0.1399, 0.9576]], "relaxed_in": "r²SCAN", "starting_structure": "a guess, made by putting other elements into a known structure and scaling its cell"}, "values": {"bulk_modulus_GPa": null, "shear_modulus_GPa": null, "young_modulus_GPa": null, "poisson_ratio": null, "elastically_stable": null, "elastic_constants_GPa": null, "density_g_per_cm3": 5.54}, "ground_state": {"method": "r²SCAN", "program": "dft", "energy_above_hull_meV_per_atom": 141, "magnetic_order": "none"}, "notes_on_the_results": {"notes": ["Two cells with opposite strains lie on average 0.28 meV per atom lower than they would if their stress were linear in the strain, so the stresses give no reliable elastic constants. That happens where the structure is a shallow saddle at 0 K, so that a small strain of either sign tips its atoms off their places.", "A linear fit to the stresses all the same gives, in GPa, C₁₁ = 279, C₁₂ = 87.9, C₁₃ = 20.3, C₂₂ = 166, C₂₃ = 96.9, C₃₃ = 179, C₄₄ = −5.6, C₅₅ = 47.4, C₆₆ = 96.1 (atoms relaxed under strains of about 1%, x along a and y in the plane of a and b). By those the crystal would be mechanically unstable. These numbers may be far off, and don't count as results.", "The remaining notes are on the crystal's structure and ground state.", "The crystal's relaxation began in space group Ima2 with 18 atoms in the primitive cell, and ended within 0.03 Å of the higher symmetry of space group Imma."]}, "run_times": {"this_property": ["r²SCAN relaxation in a fixed cell for the elastic constants, 7 runs (18 atoms, 75 k-points): from 6 s (1 step) to 22 s (8 steps) on 16 vCPUs, summing to 1.8 min."]}}